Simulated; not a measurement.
{"formula": "ScNi3Al9", "space_group": "R32", "property": "Bader charges", "method": {"name": "r²SCAN, with Bader's analysis of an all-electron density by linearised augmented plane waves (LAPW), on the structure that was relaxed by PAW", "program": "The DFT code, after a first analysis in the DFT code", "known_error": "LAPW is used since a first analysis by PAW showed a very flat density between the atoms. There a small change of the density can create, remove or multiply the electrons outside the atoms, and the DFT code warns that even a small error or strain can change an atom's charge by over 1 e. We give no figure for LAPW's own error, and these values are for one functional, one volume and one k-mesh, and for its default basis. A larger basis can still change or remove a faint maximum."}, "notes": ["Sites are numbered by element in the order of the structure's list, and are given only where an element's atoms differ by 0.05 e or more.", "A Bader charge is not an oxidation state: in a salt it's usually smaller, and in an alloy it also counts how the atoms share the space.", "Our own script averages the atoms' charges, and gives any maximum of the density on a bond between two like atoms of a non-metal or metalloid to those atoms.", "Electrons between the atoms, as in an electride, count as an atom's unless the density has a maximum there."], "values": {"mean_charges_e": {"Sc": 1.46, "Ni": -4.25, "Al": 1.26}, "charges_of_unlike_sites_e": {"Al1": 1.29, "Al2": 1.25, "Al3": 1.23, "Al4": 1.45, "Al5": 0.86, "Al6": 1.36}, "mean_basin_volumes_Å3": {"Sc": 11.6, "Ni": 31.4, "Al": 10.5}}, "structure": {"cell": {"a": 7.174, "c": 27.013}, "sites": [["Sc", "6c", 0, 0, 0.1669], ["Ni", "18f", 0, 0.6603, 0.4187], ["Al", "6c", 0, 0, 0.0532], ["Al", "6c", 0, 0, 0.2805], ["Al", "6c", 0, 0, 0.3888], ["Al", "9d", 0.6655, 0, 0], ["Al", "9e", 0.7856, 0, 0.5], ["Al", "18f", 0, 0.3334, 0.4355]], "relaxed_in": "r²SCAN", "starting_structure": "a guess, made by putting other elements into another crystal's structure, and relaxing or resizing it with learned potentials"}, "ground_state": {"method": "r²SCAN", "program": "dft", "energy_above_hull_meV_per_atom": 0, "magnetic_order": "none"}, "notes_on_the_results": {"notes": ["LAPW finds no maxima of the density that belong to no atom, but a small change of the density could create some.", "A run by PAW on the same build, with a cutoff of 700 eV, has no electrons outside the atoms, and the same charges within 0.05 e."]}, "run_times": {"this_property": ["r²SCAN single point with Bader charges (26 atoms, 245 k-points): 41 s on 16 vCPUs (AMD EPYC).", "r²SCAN all-electron LAPW single point with Bader charges (26 atoms, 245 k-points): 6.9 min on 4 vCPUs (Intel Xeon).", "r²SCAN single point with Bader charges (26 atoms, 245 k-points, 700 eV cutoff): 73 s on 4 vCPUs (Intel Xeon).", "Together these used 43 vCPU-minutes."]}}